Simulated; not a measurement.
{"material": "Pm-3m Ni₃Ge(111) on Fm-3m PbSe(111)", "family": "metals on semiconductors and insulators", "design": {"substrate": "PbSe", "film": "Ni3Ge", "fit": 1}, "method": "One abrupt interface between two stoichiometric slabs in vacuum, at 0 K, with the film strained to the substrate. Indices are on the axes of each space group's standard setting. Each crystal was relaxed beforehand in r²SCAN+rVV10 in VASP. The learned potential PET-MAD ranked its faces and endings, and with D3 chose the arrangement, and but for magnetic metals and some other magnets set the film's thinning and inner displacements and each slab's far face, which DFT holds as they are. r²SCAN+rVV10 in our DFT code (PAW, 480 eV, dipole correction) relaxed up to 6 Å on each side of the interface, and the same atoms of each slab alone, for up to three pairs of endings. The values are those of the pair with the highest work of separation less the cost of its two cuts, which is the potential's less what the bare slabs gain in DFT. Band edges are those of the unstrained bulk crystals in HSE06, plus any spin–orbit shift, lined up by the atoms' potentials in each slab's middle, and followed to the interface along any field there. The spin–orbit shifts of PbSe are HSE06's own, on that build. They're how far the whole zone's edges move, against the mean potential, when the coupling is turned on.", "check_against_measurements": {"summary": "The barriers were compared with published measurements on 249 pairs, whatever face was measured and with a pair's two barriers related by its measured gap, and were 0.45 eV off for electrons and 0.53 for holes (root mean square), with the largest misses on wide gaps. Their differences between two substrates under one metal beat predicting none, though for electrons only narrowly without the gaps of over 5 eV, but those between two metals on one substrate didn't: they were 0.44 eV off against 0.38, though 70% of those measured at 0.2 eV or more had the right sign. The works were compared with those of 62 pairs, mostly from liquid drops on ceramics or glass and then raised by 28% (the median by which the solid metals' calculated surface energies exceed their liquids' measured surface tensions), and were 0.76 J/m² too high on average, most of all on nitrides, SiC and diamond, and their differences were worse than predicting none (1.04 against 0.54 J/m²). The dipole is unchecked. Where two metals' barriers were calculated to differ by 0.65 eV or more, the measured difference was typically a third of that, so a ranking of metals is the calculation's, and may not hold in real contacts. The 25 electron barriers that were calculated at 0.6 eV or less, with 1.5 eV or more for holes, were 0.5 eV too low on average. About a fifth of the library was added after this comparison: most of its magnets, ordered alloys and semimetals, every crystal of over 24 atoms, and those with Pr, Nd or a noble gas. Eleven electron barriers with those metals, seven of them Cr's, were then 0.77 eV off, or 0.43 without Cr on BN, which was 2.2 eV too low. Three more were stopped unfinished.", "properties": {"electron barrier": {"bar": "missed, with an error in a change of substrate of 0.63 eV, against a bar of 0.40 and 1.31 for predicting no change", "least_change_taken_as_resolved": "0.65 eV"}, "hole barrier": {"bar": "missed, with an error in a change of substrate of 0.80 eV, against a bar of 0.40 and 1.71 for predicting no change", "least_change_taken_as_resolved": "0.8 eV"}}, "failed": {"a barrier's change between two metals on one substrate": "an error of 0.44 eV, against a bar of 0.40 and 0.38 for predicting no change", "work of separation": "an error in a change of 1.04 J/m², against a bar of 0.45 and 0.54 for predicting no change"}}, "known_limit": "Against measurements of liquid metals on crystals with a gap, this method's works of separation did worse than predicting no change. They are those of ideal, clean faces, and can be many times the measured ones, above all on diamond, SiC and nitrides. Our DFT code often warns that a k-mesh, which is shifted off Γ, lacks the crystal's symmetry. For 107 bulk crystals with that warning, the HSE06 gaps were within 0.1 eV of VASP's. Its effect on the slabs is untested.", "warnings": ["Nothing tests how far the two crystals would react in time, or whether this interface could be grown. Other faces, endings or oxygen contents can give very different values."], "caution": "Some of these results are doubtful; see the notes after them.", "substrate": {"formula": "PbSe", "space_group": "Fm-3m", "lattice_lengths_A": [6.145, 6.145, 6.145], "face": "(111)", "cells_in_the_ending": 2, "outer_planes_before_relaxing": "Pb, Se₂ at 1.8 Å", "on_the_relaxed_bare_face": "each element's outermost atom lies at a depth of 0.0 Å for Pb and 1.3 Å for Se", "hse06_gap_eV": 0.15, "r2scan_rvv10_gap_without_spin_orbit_coupling_eV": 0.57, "spin_orbit_coupling_included": true, "bare_ionisation_energy_eV": 4.08, "bare_electron_affinity_eV": 3.93}, "film": {"formula": "Ni3Ge", "space_group": "Pm-3m", "lattice_lengths_A": [3.523, 3.523, 3.523], "face": "(111)", "cells_in_the_ending": 1, "outer_planes_before_relaxing": "Ni₃Ge, Ni₃Ge at 2.0 Å", "on_the_relaxed_bare_face": "each element's outermost atom lies at a depth of 0.0 Å for Ge and 0.1 Å for Ni", "note": "The lattice lengths are the unstrained crystal's, and the bare levels the strained film's.", "bare_work_function_eV": 5.03}, "fit": "3 cells of Ni₃Ge(111) on 4 of PbSe(111), with [11-2] along [10-1], in 65.4 Å² and 128 atoms; the film is strained by +0.7% and +0.7% in the plane and −0.3% along its normal", "values": {"electron_barrier_eV": -0.05, "hole_barrier_eV": 0.21, "work_of_separation_J_per_m2": 0.82, "shortest_distance_across_A": 2.62, "interface_dipole_eV": 1.15}, "standard_errors": {"electron_barrier_eV": 0.05, "hole_barrier_eV": 0.05, "interface_dipole_eV": 0.05}, "definitions": {"electron_barrier_eV": "The substrate's conduction edge less the Fermi level.", "hole_barrier_eV": "The Fermi level less the substrate's valence edge.", "work_of_separation_J_per_m2": "The energy to part the interface into two relaxed slabs, with the film still strained.", "shortest_distance_across_A": "The shortest distance between an atom of the substrate and one of the film.", "interface_dipole_eV": "How far joining raises the film's levels against the substrate's, from where a common vacuum level puts them.", "standard_errors": "Rough allowances for tied endings, a field in a slab, charge in r²SCAN's bands or a semimetal's gap on the k-mesh. They aren't statistical, and leave out the method's own error."}, "search": ["the learned potential PET-MAD, with D3's dispersion, relaxed 32 placings, and has a work of separation of 0.85 J/m² for this one", "PbSe(111) is made neutral by a partly filled outer plane, and ends, before relaxing and in 2 cells of its face, in Pb, Se₂ at 1.8 Å", "Ni₃Ge ends, before relaxing and in one cell of its face, in Ni₃Ge, Ni₃Ge at 2.0 Å"], "other_endings": [], "bonding": "shortest distance across 2.62 Å (Ni–Pb, the film's atom first); contacts within 1.17 times their covalent radii and 0.7 Å of both atoms' shortest: Ni–Pb 9.2 per nm² at 2.62–3.11 Å", "structure": {"cell_A": [[-8.69, 0.0, 0.0], [4.345, -7.526, 0.0], [0.0, 0.0, 50.4]], "symbols": "Pb Se Se Pb Pb Se Se Pb Pb Se Se Pb Pb Se Se Pb Pb Se Se Pb Pb Se Se Pb Pb Se Se Pb Pb Se Se Pb Pb Se Se Pb Pb Se Se Pb Pb Se Se Pb Pb Se Se Pb Pb Se Se Pb Pb Se Se Pb Ni Ni Ni Ge Ni Ni Ni Ge Ni Ni Ni Ge Ni Ni Ni Ge Ni Ni Ni Ge Ni Ni Ni Ge Ni Ni Ni Ge Ni Ni Ni Ge Ni Ni Ni Ge Ni Ni Ni Ge Ni Ni Ni Ge Ni Ni Ni Ge Ni Ni Ni Ge Ni Ni Ni Ge Ni Ni Ni Ge Ni Ni Ni Ge Ni Ni Ni Ge Ni Ni Ni Ge", "substrate_atoms": 56, "positions_from_the_learned_potential_A": [[-0.1, -5.08, 6.9], [-2.11, -6.23, 8.39], [-0.09, -2.56, 8.27], [2.16, -3.78, 10.21], [-2.23, -3.79, 10.07], [0.05, -4.98, 11.97], [-4.4, -5.05, 11.9], [-2.17, -6.27, 13.71], [-0.0, -2.51, 13.71], [2.17, -3.76, 15.48], [-2.17, -3.76, 15.48], [-0.0, -5.02, 17.26], [-4.35, -5.02, 17.26], [-2.17, -6.27, 19.03], [-0.0, -2.51, 19.03], [2.17, -3.76, 20.8], [-2.17, -3.76, 20.8], [-0.0, -5.02, 22.58], [-4.35, -5.02, 22.58], [-2.17, -6.27, 24.35], [-0.0, -2.51, 24.35], [-6.49, -3.74, 26.08], [-2.21, -3.79, 26.05], [0.07, -4.98, 28.02], [-4.34, -5.08, 27.9], [-2.12, -6.25, 29.65], [-0.02, -2.48, 29.61], [-2.19, -3.62, 31.05], [-2.28, -1.32, 6.9], [-4.28, -2.46, 8.39], [2.08, -6.32, 8.27], [-0.01, -0.01, 10.21], [-4.4, -0.03, 10.07], [-2.12, -1.22, 11.97], [-6.57, -1.28, 11.9], [-4.35, -2.51, 13.71], [2.17, -6.27, 13.71], [-0.0, -0.0, 15.48], [-4.35, -0.0, 15.48], [-2.17, -1.25, 17.26], [-6.52, -1.25, 17.26], [-4.35, -2.51, 19.03], [2.17, -6.27, 19.03], [-0.0, -0.0, 20.8], [-4.35, -0.0, 20.8], [-2.17, -1.25, 22.58], [-6.52, -1.25, 22.58], [-4.35, -2.51, 24.35], [2.17, -6.27, 24.35], [-4.32, -7.51, 26.04], [-4.39, -0.01, 26.04], [-2.1, -1.21, 27.92], [-6.56, -1.24, 27.88], [-4.35, -2.51, 29.46], [2.17, -6.3, 29.65], [-4.22, -0.12, 31.05], [-0.15, -1.77, 43.39], [-0.15, -4.26, 43.4], [-6.67, -3.02, 43.4], [2.01, -5.52, 43.5], [2.73, -6.77, 41.42], [-5.95, -4.28, 41.42], [0.57, -5.52, 41.42], [0.57, -3.02, 41.43], [1.29, -4.27, 39.41], [1.29, -6.78, 39.41], [-0.88, -3.02, 39.41], [-0.88, -5.52, 39.4], [-0.16, -1.76, 37.39], [-0.16, -4.27, 37.4], [-6.68, -3.02, 37.39], [2.02, -5.53, 37.4], [2.75, -6.78, 35.37], [-5.95, -4.27, 35.37], [0.57, -5.53, 35.4], [0.57, -3.01, 35.38], [1.28, -4.27, 33.39], [-7.41, -1.77, 33.37], [-0.88, -3.01, 33.39], [-0.88, -5.52, 33.43], [-4.5, -4.28, 43.39], [-4.5, -6.77, 43.4], [-2.33, -5.52, 43.4], [-6.68, -0.51, 43.5], [-5.96, -1.76, 41.42], [-1.61, -6.79, 41.42], [-8.12, -0.5, 41.42], [-3.77, -5.53, 41.43], [-3.05, -6.78, 39.41], [-7.4, -1.76, 39.41], [-5.23, -5.53, 39.41], [-0.88, -0.51, 39.4], [-4.5, -4.27, 37.39], [-4.5, -6.78, 37.39], [-2.33, -5.52, 37.4], [-6.68, -0.51, 37.4], [-5.96, -1.77, 35.38], [-1.61, -6.78, 35.39], [-8.13, -0.51, 35.36], [-3.79, -5.53, 35.37], [-3.05, -6.77, 33.36], [-3.08, -4.27, 33.41], [-5.23, -5.53, 33.37], [-0.87, -0.5, 33.29], [-0.15, -6.78, 43.39], [-4.5, -1.76, 43.4], [-2.33, -0.51, 43.4], [-2.33, -3.02, 43.5], [-1.61, -4.26, 41.42], [-1.61, -1.77, 41.42], [-3.77, -3.01, 41.42], [-3.77, -0.51, 41.43], [-3.05, -1.76, 39.41], [-3.06, -4.27, 39.41], [-5.23, -0.51, 39.41], [-5.23, -3.02, 39.4], [-0.16, -6.78, 37.39], [-4.51, -1.76, 37.39], [-2.33, -0.51, 37.39], [-2.33, -3.01, 37.4], [-1.61, -4.27, 35.4], [-1.6, -1.75, 35.37], [-3.79, -3.0, 35.37], [-3.77, -0.51, 35.38], [-3.04, -1.76, 33.35], [1.3, -6.78, 33.4], [-5.24, -0.53, 33.4], [-5.26, -3.04, 33.32]], "relaxed_positions_A": [[-0.1, -5.08, 6.9], [-2.11, -6.23, 8.39], [-0.09, -2.56, 8.27], [2.16, -3.78, 10.21], [-2.23, -3.79, 10.07], [0.05, -4.98, 11.97], [-4.4, -5.05, 11.9], [-2.17, -6.27, 13.71], [0.0, -2.51, 13.71], [2.17, -3.76, 15.48], [-2.17, -3.76, 15.48], [0.0, -5.02, 17.26], [-4.35, -5.02, 17.26], [-2.17, -6.27, 19.03], [0.0, -2.51, 19.03], [2.17, -3.76, 20.8], [-2.17, -3.76, 20.8], [0.0, -5.02, 22.58], [-4.35, -5.02, 22.58], [-2.17, -6.27, 24.35], [0.0, -2.51, 24.35], [-6.47, -3.78, 26.19], [-2.18, -3.8, 26.15], [0.09, -5.0, 28.06], [-4.32, -5.02, 27.78], [-2.06, -6.37, 29.9], [0.05, -2.5, 29.62], [-2.14, -3.63, 31.0], [-2.28, -1.32, 6.9], [-4.28, -2.46, 8.39], [2.08, -6.32, 8.27], [-0.01, -0.01, 10.21], [-4.4, -0.03, 10.07], [-2.12, -1.22, 11.97], [-6.57, -1.28, 11.9], [-4.35, -2.51, 13.71], [2.17, -6.27, 13.71], [0.0, 0.0, 15.48], [-4.35, 0.0, 15.48], [-2.17, -1.25, 17.26], [-6.52, -1.25, 17.26], [-4.35, -2.51, 19.03], [2.17, -6.27, 19.03], [0.0, 0.0, 20.8], [-4.35, 0.0, 20.8], [-2.17, -1.25, 22.58], [-6.52, -1.25, 22.58], [-4.35, -2.51, 24.35], [2.17, -6.27, 24.35], [-4.32, -7.5, 26.1], [-4.36, -0.02, 26.09], [-2.07, -1.21, 27.92], [-6.52, -1.2, 27.88], [-4.36, -2.5, 29.52], [2.22, -6.29, 29.75], [-4.11, -0.14, 31.02], [-0.17, -1.76, 43.37], [-0.17, -4.26, 43.37], [-6.69, -3.01, 43.38], [2.0, -5.52, 43.48], [2.71, -6.76, 41.4], [-5.97, -4.27, 41.4], [0.55, -5.51, 41.4], [0.55, -3.01, 41.4], [1.28, -4.26, 39.39], [1.27, -6.77, 39.39], [-0.9, -3.01, 39.39], [-0.9, -5.52, 39.38], [-0.17, -1.75, 37.35], [-0.17, -4.26, 37.37], [-6.69, -3.01, 37.35], [2.0, -5.52, 37.38], [2.72, -6.77, 35.33], [-5.97, -4.27, 35.34], [0.56, -5.52, 35.37], [0.55, -3.01, 35.34], [1.26, -4.27, 33.36], [-7.43, -1.76, 33.33], [-0.91, -3.0, 33.35], [-0.9, -5.49, 33.41], [-4.51, -4.27, 43.37], [-4.52, -6.76, 43.37], [-2.35, -5.52, 43.38], [-6.69, -0.5, 43.48], [-5.98, -1.75, 41.4], [-1.63, -6.78, 41.4], [-8.14, -0.5, 41.4], [-3.79, -5.52, 41.4], [-3.07, -6.77, 39.39], [-7.42, -1.75, 39.39], [-5.25, -5.52, 39.39], [-0.9, -0.5, 39.38], [-4.52, -4.26, 37.35], [-4.52, -6.77, 37.35], [-2.35, -5.53, 37.37], [-6.7, -0.5, 37.37], [-5.97, -1.76, 35.33], [-1.62, -6.78, 35.35], [-8.13, -0.5, 35.33], [-3.8, -5.52, 35.32], [-3.06, -6.77, 33.31], [-3.11, -4.25, 33.36], [-5.26, -5.53, 33.31], [-0.87, -0.49, 33.28], [-0.17, -6.78, 43.37], [-4.52, -1.75, 43.37], [-2.35, -0.5, 43.38], [-2.35, -3.01, 43.48], [-1.63, -4.26, 41.4], [-1.63, -1.76, 41.4], [-3.79, -3.0, 41.4], [-3.79, -0.5, 41.4], [-3.07, -1.75, 39.39], [-3.08, -4.26, 39.39], [-5.25, -0.5, 39.39], [-5.24, -3.01, 39.38], [-0.18, -6.78, 37.36], [-4.53, -1.75, 37.36], [-2.35, -0.5, 37.36], [-2.35, -3.0, 37.38], [-1.64, -4.24, 35.39], [-1.63, -1.74, 35.33], [-3.8, -2.98, 35.34], [-3.79, -0.51, 35.34], [-3.06, -1.75, 33.3], [1.26, -6.77, 33.34], [-5.27, -0.53, 33.34], [-5.28, -3.04, 33.29]], "largest_force_eV_per_A": 0.061}, "notes_on_the_results": {"warnings": ["PbSe's bare levels, and so the dipole, are those of its partly filled plane, and may be far from a real surface's. So may the line-up, where the crystals hardly bond.", "Spin–orbit coupling may close or invert PbSe's gap, so its edges may be out by a few tenths of an eV.", "A negative barrier's size isn't reliable, since the edges were corrected after the charge had settled, and the k-mesh misses the band's extremum. It means that there is little or no barrier, and that the other is about the gap.", "The comparison with measurements had no search of the whole zone, and took every spin–orbit shift from r²SCAN, so it doesn't test how the edges of PbSe are found here."]}, "run_times": ["structure search with the learned potential PET-MAD and D3 (128 atoms): 174 s on 16 vCPUs (AMD EPYC).", "r²SCAN+rVV10 potentials and edges of a bulk crystal in our DFT code (2 atoms): 4 s on 16 vCPUs (AMD EPYC).", "HSE06 band edges of a bulk crystal in our DFT code (2 atoms): 6 s on 16 vCPUs (AMD EPYC).", "r²SCAN+rVV10 relaxation of a slab in our DFT code, 3 runs (56 to 128 atoms): 49 to 386 s each on 16 vCPUs (Intel Xeon).", "r²SCAN+rVV10 single point of a slab in our DFT code, 3 runs (56 to 128 atoms): 98 to 945 s each on 16 vCPUs (Intel Xeon).", "HSE06 band edges of PbSe, at listed points and over the zone, in our DFT code (2 atoms): 9 s on 16 vCPUs (Intel Xeon).", "HSE06 band edges of PbSe over the zone, without and with spin–orbit coupling, each started from r²SCAN, in our DFT code (2 atoms): 41 s on 16 vCPUs (Intel Xeon)."]}